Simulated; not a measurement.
{"series": "Adsorption of HfCp2Cl2 on bare oxides", "what_changes": "the oxide", "about": "These values are gathered from the members' own records, and the series may have further members that aren't given here. A pair of members is compared in the methods that have both. The methods disagree on it if two put it in opposite orders, each by more than any stated margin, and it's otherwise too close to tell if one is within that margin. Signs are counted likewise. A percentage is null where the mean size is within the margin. Agreement between methods doesn't show that they're right.", "quantities": [{"quantity": "adsorption energy, in eV", "methods_and_checks": ["Plane-wave PAW DFT, with one adsorbate in a periodic slab's cell. A learned potential proposed the poses, r²SCAN+rVV10 relaxed the best, and the other functionals took its lowest structure, which they relaxed again on metals and left as it was elsewhere, so another form may be lower in them. Each value is for the lowest structure found in which the adsorbate stays whole, counted from the clean slab and the free adsorbate, and is negative for binding. A member that reacted in every start, or in effect in its lowest structure, is missing. Reactions weren't searched for and no barrier was calculated, so a member with no remark on a lower product may be only metastable too. Members can also differ in their cell, as each one's coverage shows, and unlike surfaces in their slab's thickness and in how fully they're ended."], "members": [{"member": "bare Cu₂O(111)", "note": "0.8 per nm²; Hf bonded to the surface's O at 2.06 Å, with 1 Hf–Cl bond much stretched; counted from another form of the clean slab, 0.12 eV below its first in r²SCAN+rVV10; its class is unchecked against measurements; its own record has a doubt", "r²SCAN+rVV10": -2.83, "rev-vdW-DF2": -2.36, "RPBE-D3": -2.62, "HSE06-D3": -3.35, "ωB97M-V": -3.25}, {"member": "bare α-MoO₃(010)", "note": "0.8 per nm²; no bond to the surface; its class is unchecked against measurements; its own record has a doubt", "r²SCAN+rVV10": -0.59, "rev-vdW-DF2": -0.46, "RPBE-D3": -0.52, "HSE06-D3": -0.66}, {"member": "bare monoclinic WO₃(001)", "note": "0.9 per nm²; Cl bonded to the surface's W at 2.81 Å; the search also met a lower product of a reaction, at -1.66 eV in r²SCAN+rVV10; its class is unchecked against measurements", "r²SCAN+rVV10": -1.14, "rev-vdW-DF2": -0.91, "RPBE-D3": -0.99, "HSE06-D3": -1.33, "ωB97M-V": -1.22}], "agreement": {"margin": 0.05, "all methods": {"on_each_member's_sign": {"agree": 3, "disagree": 0}, "on_each_pair's_order": {"agree": 3, "disagree": 0}}, "rev-vdW-DF2 against r²SCAN+rVV10": {"on_each_member's_sign": {"agree": 3, "disagree": 0}, "on_each_pair's_order": {"agree": 3, "disagree": 0}, "mean_difference": 0.277, "mean_absolute_difference_as_percent_of_the_mean_size": 18.2, "mean_absolute_difference_in_changes_between_members_as_percent_of_their_mean_size": 15.2}, "RPBE-D3 against r²SCAN+rVV10": {"on_each_member's_sign": {"agree": 3, "disagree": 0}, "on_each_pair's_order": {"agree": 3, "disagree": 0}, "mean_difference": 0.143, "mean_absolute_difference_as_percent_of_the_mean_size": 9.4, "mean_absolute_difference_in_changes_between_members_as_percent_of_their_mean_size": 6.2}, "HSE06-D3 against r²SCAN+rVV10": {"on_each_member's_sign": {"agree": 3, "disagree": 0}, "on_each_pair's_order": {"agree": 3, "disagree": 0}, "mean_difference": -0.26, "mean_absolute_difference_as_percent_of_the_mean_size": 17.1, "mean_absolute_difference_in_changes_between_members_as_percent_of_their_mean_size": 20.1}, "ωB97M-V against r²SCAN+rVV10": {"on_each_member's_sign": {"agree": 2, "disagree": 0}, "on_each_pair's_order": {"agree": 1, "disagree": 0}, "mean_difference": -0.25, "mean_absolute_difference_as_percent_of_the_mean_size": 12.6, "mean_absolute_difference_in_changes_between_members_as_percent_of_their_mean_size": 20.1}}}]}